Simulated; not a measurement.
{"property": "nucleation of a metal on a surface: a small cluster, flat against heaped", "metal": "In", "atoms": 5, "substrate": "bare TiN(100)", "series": ["In clusters on bare TiN(100), by the number of atoms", "Clusters of 5 atoms on bare TiN(100), by the metal", "Clusters of 5 In atoms, by the substrate"], "slab": "The slab was cut from the bulk crystal, with 4 atomic layers. The lowest 2 are held at the bulk's places. Its cell has 104 atoms. ", "method": "Plane-wave PAW DFT, with a dipole correction, a 3×3 k-mesh and 0.15 eV of Gaussian smearing, from which the energies are extrapolated to none. r²SCAN+rVV10 (cutoff 510 eV) chose the structures. RPBE (510 eV) and PBEsol (510 eV) relaxed those again wherever they give a value, with no wider search. All are on r²SCAN+rVV10's lattice. In the DFT code each final energy had a search for lower electronic states with collinear spins, which doesn't try every magnetic order. There is no spin–orbit, zero-point or thermal term, and no vibrations were calculated. The free atom is in each method's lowest state, which needn't be the real atom's.", "search": "The learned potentials PET-MAD-S v1.6.0 and PET-OMat-S v1.0.0 (with D3) and a third one relaxed 470 random, grown and altered starts, and any that split or came within 4.3 Å of its periodic image was dropped. r²SCAN+rVV10 at 450 eV on a 2×2 k-mesh shifted off Γ began to relax 16 of their low structures, and went on with 3, of which 2 had the full settings. A potential also chose some of the relaxations' steps, but every structure here ends on DFT's own forces (at most 0.06 eV/Å, or 0.08 in the other relaxed methods).", "definitions": "A cluster is heaped if an atom sits on top of others, or stands over 1.2 Å above one and clearly further from the slab, so an upright one counts. Any other is called flat, and can be tilted, puckered or even three-dimensional. Either may be a saddle. One under which a bond of the slab has parted counts apart, as reacted. Reactions, alloying and defects weren't searched for. But for their difference, the energies are of the lower of flat and heaped, and a positive binding is a gain.", "known_errors": "This method missed our own marks against measurements. In r²SCAN+rVV10, dimers' binding on metals had a median error of 47% (0.09 eV; always guessing the measured median gives 34%), too strong in 6 of 14, with the right sign in 10 of 11 changes over 0.1 eV. Lone atoms' binding, nearly all on metals, had a median error of 26% (0.53 eV; always guessing the measured median gives 15%), too strong in 21 of 26, with the right sign in 48 of 62 changes over 0.1 eV. Whether the flat cluster of six is the lower gave the observed wetting in 50 of 59 pairs, and wrongly said 'wets' in 9 and 'does not wet' in 0, while guessing that metals alone are wetted gets 50. No nitride, silica or passivated face was among these. A search of twice the effort from another seed, on 25 random pairs of this sort, ended over 0.1 eV lower for 8 of 129 structures and as much higher for 1 (by at most 1.2 eV, or 11% of that one's binding against free atoms). It found 6 forms that the first hadn't, and missed 3. With a denser mesh (and a metal one layer thicker) or a wider sheet, the binding per atom of 12 clusters of four against free atoms moved by at most 0.09 eV (2%). Heaped less flat moved by at most 0.11 eV (10% of its mean size), but for one case whose new search missed the lowest heap, by 2.0 eV.", "doubts": ["Some of these results are doubtful; see the notes after them."], "energies_eV": {"heaped less flat, for the whole cluster (positive if flat is lower)": {"r²SCAN+rVV10": 0.33, "RPBE": 0.08, "PBEsol": 0.23}, "binding per atom, against lone adatoms": {"r²SCAN+rVV10": 0.59, "RPBE": 0.53, "PBEsol": 0.61}, "binding of the last atom, against a lone adatom": {"r²SCAN+rVV10": 0.44, "RPBE": 0.4, "PBEsol": 0.48}, "binding per atom, against free atoms": {"r²SCAN+rVV10": 2.51, "RPBE": 1.65, "PBEsol": 2.48}, "binding against two clusters, of 3 and 2 atoms": {"r²SCAN+rVV10": 0.67, "RPBE": 0.64, "PBEsol": 0.77}}, "agreement_on_the_sign": {"heaped less flat, for the whole cluster (positive if flat is lower)": "all 3 methods agree", "binding per atom, against lone adatoms": "all 3 methods agree"}, "structures_in_r²SCAN+rVV10": {"surface_cell_ang": [[10.77, 0.0], [0.0, 10.77]], "flat": {"shape": "planar", "raised_atoms": 0, "distances_between_neighbours_ang": [3.06, 3.09, 3.12, 3.14, 3.15], "each_atom's_nearest_in_the_slab_ang": ["N 2.41", "N 2.36", "N 2.40", "N 2.38", "N 2.38"], "heights_over_the_clean_slab's_highest_atom_but_H_ang": [2.37, 2.3, 2.35, 2.31, 2.35], "largest_move_of_a_slab_atom_but_H_ang": 0.07, "bader_charge_e": 0.14, "atoms'_Hirshfeld_moments_muB": [0.0, 0.0, 0.0, 0.0, 0.0], "moment_of_the_cell_muB": 0.0, "work_function_eV": 3.81, "binding_within_the_cluster_lifted_off_and_frozen_eV": 6.35, "binding_of_that_frozen_cluster_to_the_slab_eV": 6.2, "distance_to_its_periodic_image_ang": 5.9, "atoms_from_its_middle_ang": ["In -0.32 -2.75 0.03", "In 1.40 -0.19 -0.04", "In -1.20 1.57 0.01", "In -2.93 -1.02 -0.03", "In 3.05 2.39 0.01"], "nearest_slab_atoms_ang": ["N 1.34 -0.18 -2.40", "N -2.80 -1.01 -2.40", "N 2.99 2.30 -2.36", "N -1.15 1.48 -2.38", "N -0.31 -2.66 -2.37", "Ti -4.90 -1.43 -2.44", "Ti 3.45 0.21 -2.44", "Ti -1.58 3.58 -2.45", "Ti 0.10 -4.76 -2.45", "Ti 1.80 -2.29 -2.44", "Ti 5.09 2.72 -2.46", "Ti 2.58 4.41 -2.45", "Ti -3.26 1.09 -2.45", "Ti -0.73 -0.60 -2.43", "Ti 0.90 1.94 -2.44", "Ti -2.42 -3.13 -2.45"]}, "heaped": {"shape": "three-dimensional", "raised_atoms": 1, "distances_between_neighbours_ang": [3.01, 3.01, 3.01, 3.01, 3.35, 3.35, 3.36, 3.36], "each_atom's_nearest_in_the_slab_ang": ["N 2.39", "N 2.39", "N 2.39", "N 2.39", "Ti 4.22"], "heights_over_the_clean_slab's_highest_atom_but_H_ang": [2.32, 2.32, 2.32, 2.32, 4.17], "largest_move_of_a_slab_atom_but_H_ang": 0.1, "bader_charge_e": -0.08, "atoms'_Hirshfeld_moments_muB": [0.0, 0.0, 0.0, 0.0, 0.0], "moment_of_the_cell_muB": 0.0, "work_function_eV": 3.92, "binding_within_the_cluster_lifted_off_and_frozen_eV": 6.83, "binding_of_that_frozen_cluster_to_the_slab_eV": 5.38, "distance_to_its_periodic_image_ang": 6.2, "atoms_from_its_middle_ang": ["In -0.47 2.33 -0.37", "In 0.47 -2.33 -0.37", "In 2.33 0.47 -0.37", "In -2.33 -0.46 -0.37", "In 0.00 0.00 1.48"], "nearest_slab_atoms_ang": ["N -0.41 2.06 -2.75", "N 0.41 -2.06 -2.75", "N 2.06 0.41 -2.75", "N -2.06 -0.41 -2.75", "Ti 0.84 -4.17 -2.77", "Ti 4.18 0.84 -2.77", "Ti -4.18 -0.84 -2.77", "Ti -0.84 4.18 -2.77", "Ti -2.54 1.69 -2.80", "Ti 1.69 2.54 -2.80", "Ti -1.69 -2.54 -2.80", "Ti 2.54 -1.69 -2.80", "Ti 0.00 0.00 -2.74"]}}, "lone_adatom": {"binding_against_the_free_atom_eV": {"r²SCAN+rVV10": 1.92, "RPBE": 1.12, "PBEsol": 1.87}, "in_r²SCAN+rVV10": {"each_atom's_nearest_in_the_slab_ang": ["N 2.28"], "heights_over_the_clean_slab's_highest_atom_but_H_ang": [2.22], "largest_move_of_a_slab_atom_but_H_ang": 0.06, "bader_charge_e": -0.04, "atoms'_Hirshfeld_moments_muB": [0.0], "moment_of_the_cell_muB": 0.0, "work_function_eV": 3.38}}, "free_atom's_unpaired_electrons": {"r²SCAN+rVV10": 1.0, "RPBE": 1.0, "PBEsol": 1.0}, "clean_slab_in_r²SCAN+rVV10": {"work_function_eV": 2.77}, "other_runs": "Those of the lone adatom, the clean slab and the other references are in this pair's record of two atoms, and each smaller cluster's in its own.", "notes_on_the_results": {"doubts": ["With 5 In a learned potential gave a lower structure that came too near its periodic image, such as an endless chain, so a larger cell may hold a lower and longer shape."]}, "run_times": ["relaxations with a learned potential, and not DFT, 5 runs (109 atoms): 1 to 17 s each on one shared H100.", "search for a cluster's structures on the learned potential PET-MAD-S v1.6.0 (109 atoms): 381 s on 8 vCPUs (Intel Xeon).", "search for a cluster's structures on the learned potential PET-OMat-S v1.0.0 (109 atoms): 411 s on 8 vCPUs (AMD EPYC).", "r²SCAN+rVV10 points of a first look at a cluster, in the DFT code, 5 runs (109 atoms): 71 to 124 s each on 8 vCPUs (AMD EPYC, Intel Xeon).", "r²SCAN+rVV10 points of a first look at a cluster (first steps chosen on PET-OMat-S v1.0.0, corrected to them), in the DFT code, 8 runs (109 atoms): 82 to 343 s each on 8 vCPUs (AMD EPYC, Intel Xeon).", "r²SCAN+rVV10 points of a first look at a cluster (first steps chosen on PET-MAD-S v1.6.0, corrected to them), in the DFT code, 3 runs (109 atoms): 91 to 355 s each on 8 vCPUs (AMD EPYC, Intel Xeon).", "r²SCAN+rVV10 points that relax a cluster (first steps chosen on PET-OMat-S v1.0.0, corrected to them), in the DFT code, 2 runs (109 atoms): 424 to 783 s each on 8 vCPUs (Intel Xeon).", "r²SCAN+rVV10 points that relax a cluster, with the search for lower states (first steps chosen on PET-OMat-S v1.0.0, corrected to them), in the DFT code, 2 runs (109 atoms): 634 to 814 s each on 32 vCPUs (Intel Xeon).", "RPBE points that relax a cluster, with the search for lower states (first steps chosen on PET-OMat-S v1.0.0, corrected to them), in the DFT code, 2 runs (109 atoms): 622 to 675 s each on 32 vCPUs (AMD EPYC).", "PBEsol points that relax a cluster, with the search for lower states (first steps chosen on PET-OMat-S v1.0.0, corrected to them), in the DFT code, 2 runs (109 atoms): 826 to 834 s each on 32 vCPUs (Intel Xeon).", "r²SCAN+rVV10 single points of a cluster lifted off its slab, with the search for lower states, in the DFT code, 2 runs (5 atoms): 84 to 124 s each on 8 vCPUs (AMD EPYC)."]}